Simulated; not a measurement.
{"formula": "FrGaS2", "space_group": "C2/c", "property": "Bader charges", "method": {"name": "r²SCAN+rVV10, with Bader's analysis of the density", "program": "our DFT code", "known_error": "In our tests on over 100 crystals, our DFT code's and VASP's mean charges of an element differed by 0.01 e in the median, and by about 0.3 e at most, in perchlorates, where our DFT code's match a calculation with all the electrons."}, "notes": ["A Bader charge is not an oxidation state: in a salt it's usually smaller, and in an alloy it also counts how the atoms share the space.", "Our own script averages the atoms' charges, and gives any maximum of the density on a bond between two like atoms of a non-metal or metalloid to those atoms.", "The values leave out spin–orbit coupling.", "The remaining notes are on the crystal's structure and ground state.", "Nearly all the compounds of Fr from which the hull is built are copies of like elements' compounds, so a missing competing phase is likelier than usual.", "The gap in r²SCAN+rVV10 is typically 20 to 30% too narrow, by our tests."], "structure": {"cell": {"a": 7.41, "b": 12.411, "c": 5.924, "beta": 113.16}, "sites": [["Fr", "4e", 0, 0.1454, 0.25], ["Ga", "4e", 0, 0.5026, 0.25], ["S", "8f", 0.1798, 0.4003, 0.0926]], "relaxed_in": "r²SCAN+rVV10", "starting_structure": "a guess, made by putting other elements into another crystal's structure, with its cell estimated from like compounds, by learned potentials and a fit to DFT's volumes"}, "values": {"mean_charges_e": {"Fr": 0.85, "Ga": 1.29, "S": -1.07}, "mean_basin_volumes_Å3": {"Fr": 43.0, "Ga": 12.2, "S": 34.8}}, "ground_state": {"method": "r²SCAN+rVV10", "program": "our DFT code", "energy_above_hull_meV_per_atom": 0, "magnetic_order": "none"}, "run_times": {"this_property": ["Our DFT code, r²SCAN+rVV10 single point with Bader charges (8 atoms, 150 k-points): 52 s on 4 vCPUs (Intel Xeon)."]}}